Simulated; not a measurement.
{"material": "I4₁/amd YSi₂(001) on P-4m2 CdZnTe₂(001) [zincblende (100)]", "family": "metals on semiconductors and insulators", "design": {"substrate": "CdZnTe2", "film": "YSi2", "fit": 1}, "method": "One abrupt interface between two stoichiometric slabs in vacuum, at 0 K, with the film strained to the substrate. Indices are on the axes of each space group's standard setting. Each crystal was relaxed beforehand in r²SCAN+rVV10 in VASP. The learned potential PET-MAD ranked its faces and endings, and with D3 chose the arrangement, and but for magnetic metals and some other magnets set the film's thinning and inner displacements and each slab's far face, which DFT holds as they are. r²SCAN+rVV10 in our DFT code (PAW, 480 eV, dipole correction) relaxed up to 6 Å on each side of the interface, and the same atoms of each slab alone, for up to three pairs of endings. The values are those of the pair with the highest work of separation less the cost of its two cuts, which is the potential's less what the bare slabs gain in DFT. Band edges are those of the unstrained bulk crystals in HSE06, plus any spin–orbit shift from r²SCAN in VASP, lined up by the atoms' potentials in each slab's middle, and followed to the interface along any field there.", "check_against_measurements": {"summary": "The barriers were compared with published measurements on 249 pairs, whatever face was measured and with a pair's two barriers related by its measured gap, and were 0.45 eV off for electrons and 0.53 for holes (root mean square), with the largest misses on wide gaps. Their differences between two substrates under one metal beat predicting none, though for electrons only narrowly without the gaps of over 5 eV, but those between two metals on one substrate didn't: they were 0.44 eV off against 0.38, though 70% of those measured at 0.2 eV or more had the right sign. The works were compared with those of 62 pairs, mostly from liquid drops on ceramics or glass and then raised by 28% (the median by which the solid metals' calculated surface energies exceed their liquids' measured surface tensions), and were 0.76 J/m² too high on average, most of all on nitrides, SiC and diamond, and their differences were worse than predicting none (1.04 against 0.54 J/m²). The dipole is unchecked. Where two metals' barriers were calculated to differ by 0.65 eV or more, the measured difference was typically a third of that, so a ranking of metals is the calculation's, and may not hold in real contacts. The 25 electron barriers that were calculated at 0.6 eV or less, with 1.5 eV or more for holes, were 0.5 eV too low on average. About a fifth of the library was added after this comparison: most of its magnets, ordered alloys and semimetals, every crystal of over 24 atoms, and those with Pr, Nd or a noble gas. Eleven electron barriers with those metals, seven of them Cr's, were then 0.77 eV off, or 0.43 without Cr on BN, which was 2.2 eV too low. Three more were stopped unfinished.", "properties": {"electron barrier": {"bar": "missed, with an error in a change of substrate of 0.63 eV, against a bar of 0.40 and 1.31 for predicting no change", "least_change_taken_as_resolved": "0.65 eV"}, "hole barrier": {"bar": "missed, with an error in a change of substrate of 0.80 eV, against a bar of 0.40 and 1.71 for predicting no change", "least_change_taken_as_resolved": "0.8 eV"}}, "failed": {"a barrier's change between two metals on one substrate": "an error of 0.44 eV, against a bar of 0.40 and 0.38 for predicting no change", "work of separation": "an error in a change of 1.04 J/m², against a bar of 0.45 and 0.54 for predicting no change"}}, "warnings": ["Under this face, CdZnTe₂'s ordered cell has planes with unlike shares of Cd and Zn, where a random alloy's are alike. So its bare levels and the values belong to this ordering and ending, and needn't be the alloy's.", "CdZnTe₂ is a small ordered cell, which stands for a crystal whose mixed atoms are usually disordered. Its gap and band edges may differ from a random one's by a few tenths of an eV.", "Nothing tests how far the two crystals would react in time, or whether this interface could be grown. Other faces, endings or oxygen contents can give very different values."], "caution": "Some of these results are doubtful; see the notes after them.", "substrate": {"formula": "CdZnTe2", "space_group": "P-4m2", "lattice_lengths_A": [4.431, 4.431, 6.381], "face": "(001)", "cells_in_the_ending": 2, "outer_planes_before_relaxing": "Zn, Te₂ at 1.5 Å", "on_the_relaxed_bare_face": "each element's outermost atom lies at a depth of 0.0 Å for Zn, 0.0 Å for Te and 1.8 Å for Cd", "hse06_gap_eV": 1.53, "r2scan_rvv10_gap_without_spin_orbit_coupling_eV": 1.36, "spin_orbit_coupling_included": true, "bare_ionisation_energy_eV": 5.2, "bare_electron_affinity_eV": 3.67}, "film": {"formula": "YSi2", "space_group": "I4_1/amd", "lattice_lengths_A": [3.953, 3.953, 14.593], "face": "(001)", "cells_in_the_ending": 1, "outer_planes_before_relaxing": "Si, Y at 1.2 Å, Si at 2.4 Å", "on_the_relaxed_bare_face": "each element's outermost atom lies at a depth of 0.0 Å for Si and 1.1 Å for Y", "note": "The lattice lengths are the unstrained crystal's, and the bare levels the strained film's.", "bare_work_function_eV": 4.53}, "fit": "5 cells of YSi₂(001) on 4 of CdZnTe₂(001), with [2-10] along [010], in 78.5 Å² and 124 atoms; the film is strained by +0.2% and +0.2% in the plane and −0.2% along its normal", "values": {"electron_barrier_eV": 1.03, "hole_barrier_eV": 0.5, "work_of_separation_J_per_m2": 0.57, "shortest_distance_across_A": 2.42, "interface_dipole_eV": -0.17}, "standard_errors": {}, "definitions": {"electron_barrier_eV": "The substrate's conduction edge less the Fermi level.", "hole_barrier_eV": "The Fermi level less the substrate's valence edge.", "work_of_separation_J_per_m2": "The energy to part the interface into two relaxed slabs, with the film still strained.", "shortest_distance_across_A": "The shortest distance between an atom of the substrate and one of the film.", "interface_dipole_eV": "How far joining raises the film's levels against the substrate's, from where a common vacuum level puts them."}, "search": ["the learned potential PET-MAD, with D3's dispersion, relaxed 32 placings, and has a work of separation of 0.60 J/m² for this one", "CdZnTe₂(001) is made neutral by a partly filled outer plane, and ends, before relaxing and in 2 cells of its face, in Zn, Te₂ at 1.5 Å", "YSi₂ ends, before relaxing and in one cell of its face, in Si, Y at 1.2 Å, Si at 2.4 Å", "CdZnTe₂'s indices are on its ordered cell's axes, and its (001) is the (100) face of its parent zincblende"], "other_endings": [], "bonding": "shortest distance across 2.42 Å (Si–Zn, the film's atom first); contacts within 1.17 times their covalent radii and 0.7 Å of both atoms' shortest: Si–Zn 5.1 per nm² at 2.42–2.56 Å, Si–Te 2.5 per nm² at 2.84 Å, Y–Zn 2.5 per nm² at 3.11 Å, Y–Te 2.5 per nm² at 3.49–3.52 Å", "structure": {"cell_A": [[0.0, 8.861, 0.0], [-8.861, 0.0, 0.0], [0.0, 0.0, 51.2]], "symbols": "Zn Te Te Cd Cd Te Te Zn Zn Te Te Cd Cd Te Te Zn Zn Te Te Cd Cd Te Te Zn Zn Te Te Cd Cd Te Te Zn Zn Te Te Cd Cd Te Te Zn Zn Te Te Cd Cd Te Te Zn Zn Te Te Cd Cd Te Te Zn Zn Te Te Cd Cd Te Te Zn Si Y Si Si Y Si Si Y Si Si Y Si Si Y Si Si Y Si Si Y Si Si Y Si Si Y Si Si Y Si Si Y Si Si Y Si Si Y Si Si Y Si Si Y Si Si Y Si Si Y Si Si Y Si Si Y Si Si Y Si", "substrate_atoms": 64, "positions_from_the_learned_potential_A": [[-6.64, 2.22, 6.55], [-6.64, 4.67, 6.56], [-2.21, 4.21, 6.55], [-8.85, 8.86, 8.34], [-8.85, 4.43, 8.34], [-0.01, 6.64, 10.08], [-8.85, 2.21, 10.08], [-6.65, 2.22, 11.53], [-6.65, 6.65, 11.53], [-6.65, 4.43, 12.99], [-2.22, 4.43, 12.99], [0.0, 0.0, 14.72], [0.0, 4.43, 14.72], [0.0, 6.65, 16.45], [0.0, 2.22, 16.45], [-6.65, 2.22, 17.91], [-6.65, 6.65, 17.91], [-6.65, 4.43, 19.37], [-2.22, 4.43, 19.37], [0.0, 0.0, 21.1], [0.0, 4.43, 21.1], [0.0, 6.65, 22.83], [0.0, 2.22, 22.83], [-6.65, 2.22, 24.29], [-6.65, 6.65, 24.29], [-6.69, 4.44, 25.74], [-2.17, 4.42, 25.74], [-8.86, 8.86, 27.46], [-8.86, 4.43, 27.58], [-0.91, 6.72, 29.07], [-7.95, 2.14, 29.07], [-7.55, 6.23, 30.28], [-2.21, 6.65, 6.55], [-2.21, 0.24, 6.56], [-6.64, 8.64, 6.55], [-4.42, 4.43, 8.34], [-4.42, 8.86, 8.34], [-4.44, 2.21, 10.08], [-4.42, 6.64, 10.08], [-2.22, 6.65, 11.53], [-2.22, 2.22, 11.53], [-2.22, 0.0, 12.99], [-6.65, 0.0, 12.99], [-4.43, 4.43, 14.72], [-4.43, 0.0, 14.72], [-4.43, 2.22, 16.45], [-4.43, 6.65, 16.45], [-2.22, 6.65, 17.91], [-2.22, 2.22, 17.91], [-2.22, 0.0, 19.37], [-6.65, 0.0, 19.37], [-4.43, 4.43, 21.1], [-4.43, 0.0, 21.1], [-4.43, 2.22, 22.83], [-4.43, 6.65, 22.83], [-2.22, 6.65, 24.29], [-2.22, 2.22, 24.29], [-2.26, 0.01, 25.76], [-6.6, 8.85, 25.76], [-4.43, 4.43, 27.38], [-4.43, 8.86, 27.61], [-3.77, 2.36, 29.16], [-5.09, 6.51, 29.17], [-1.3, 2.64, 30.28], [-3.53, 1.78, 44.65], [-6.19, 0.89, 43.56], [-3.54, 1.78, 42.36], [-4.42, 0.01, 41.12], [-5.3, 2.67, 39.93], [-4.42, 0.01, 38.81], [-6.19, 0.9, 37.56], [-3.53, 1.79, 36.42], [-6.23, 0.92, 35.25], [-5.34, 2.67, 33.99], [-4.42, 0.01, 32.96], [-3.64, 6.2, 31.63], [-5.3, 7.1, 44.65], [-7.96, 6.21, 43.56], [-5.31, 7.1, 42.36], [-6.19, 5.33, 41.12], [-7.08, 7.98, 39.93], [-6.19, 5.32, 38.81], [-7.96, 6.22, 37.56], [-5.3, 7.1, 36.42], [-8.01, 6.2, 35.23], [-7.19, 8.02, 34.04], [-6.18, 5.31, 32.9], [-5.21, 2.67, 31.63], [-8.84, 0.01, 44.65], [-2.64, 7.98, 43.56], [-8.85, 0.01, 42.36], [-0.87, 7.1, 41.12], [-1.76, 0.9, 39.93], [-0.88, 7.1, 38.81], [-2.64, 7.99, 37.56], [-8.85, 0.02, 36.48], [-2.6, 7.97, 35.25], [-1.66, 0.88, 34.04], [-0.94, 7.08, 32.48], [-8.86, 4.45, 31.62], [-1.76, 5.33, 44.65], [-4.42, 4.44, 43.56], [-1.76, 5.33, 42.36], [-2.65, 3.55, 41.12], [-3.53, 6.21, 39.93], [-2.65, 3.55, 38.81], [-4.41, 4.45, 37.56], [-1.76, 5.33, 36.45], [-4.42, 4.44, 35.26], [-3.51, 6.21, 34.0], [-2.67, 3.58, 32.9], [-1.89, 0.83, 31.77], [-7.07, 3.56, 44.65], [-0.87, 2.67, 43.56], [-7.08, 3.56, 42.36], [-7.96, 1.78, 41.12], [-8.85, 4.44, 39.93], [-7.96, 1.78, 38.81], [-0.87, 2.68, 37.56], [-7.07, 3.56, 36.46], [-0.82, 2.68, 35.24], [-8.85, 4.44, 33.95], [-7.91, 1.8, 32.42], [-6.96, 8.04, 31.77]], "relaxed_positions_A": [[-6.64, 2.22, 6.55], [-6.64, 4.67, 6.56], [-2.21, 4.21, 6.55], [-8.85, 8.86, 8.34], [-8.85, 4.43, 8.34], [-0.01, 6.64, 10.08], [-8.85, 2.21, 10.08], [-6.65, 2.22, 11.53], [-6.65, 6.65, 11.53], [-6.65, 4.43, 12.99], [-2.22, 4.43, 12.99], [0.0, 0.0, 14.72], [0.0, 4.43, 14.72], [0.0, 6.65, 16.45], [0.0, 2.22, 16.45], [-6.65, 2.22, 17.91], [-6.65, 6.65, 17.91], [-6.65, 4.43, 19.37], [-2.22, 4.43, 19.37], [0.0, 0.0, 21.1], [0.0, 4.43, 21.1], [0.0, 6.65, 22.83], [0.0, 2.22, 22.83], [-6.65, 2.22, 24.29], [-6.65, 6.65, 24.29], [-6.69, 4.44, 25.74], [-2.17, 4.42, 25.74], [-8.86, 8.86, 27.45], [-8.86, 4.43, 27.59], [-0.92, 6.73, 29.05], [-7.93, 2.13, 29.05], [-7.59, 6.25, 30.33], [-2.21, 6.65, 6.55], [-2.21, 0.24, 6.56], [-6.64, 8.64, 6.55], [-4.42, 4.43, 8.34], [-4.42, 8.86, 8.34], [-4.44, 2.21, 10.08], [-4.42, 6.64, 10.08], [-2.22, 6.65, 11.53], [-2.22, 2.22, 11.53], [-2.22, 0.0, 12.99], [-6.65, 0.0, 12.99], [-4.43, 4.43, 14.72], [-4.43, 0.0, 14.72], [-4.43, 2.22, 16.45], [-4.43, 6.65, 16.45], [-2.22, 6.65, 17.91], [-2.22, 2.22, 17.91], [-2.22, 0.0, 19.37], [-6.65, 0.0, 19.37], [-4.43, 4.43, 21.1], [-4.43, 0.0, 21.1], [-4.43, 2.22, 22.83], [-4.43, 6.65, 22.83], [-2.22, 6.65, 24.29], [-2.22, 2.22, 24.29], [-2.26, 0.01, 25.77], [-6.6, 8.85, 25.76], [-4.43, 4.43, 27.38], [-4.43, 8.86, 27.62], [-3.76, 2.36, 29.2], [-5.09, 6.51, 29.2], [-1.26, 2.63, 30.33], [-3.53, 1.78, 44.66], [-6.19, 0.89, 43.57], [-3.54, 1.78, 42.37], [-4.42, 0.0, 41.13], [-5.31, 2.66, 39.94], [-4.42, 0.0, 38.82], [-6.19, 0.9, 37.58], [-3.53, 1.78, 36.42], [-6.24, 0.93, 35.24], [-5.32, 2.66, 33.97], [-4.42, 0.01, 33.01], [-3.63, 6.2, 31.62], [-5.3, 7.09, 44.66], [-7.97, 6.2, 43.57], [-5.31, 7.09, 42.37], [-6.19, 5.32, 41.13], [-7.08, 7.98, 39.94], [-6.2, 5.32, 38.82], [-7.96, 6.22, 37.58], [-5.3, 7.1, 36.42], [-8.02, 6.19, 35.22], [-7.16, 7.99, 34.06], [-6.18, 5.3, 32.93], [-5.2, 2.67, 31.62], [-8.85, 0.0, 44.66], [-2.65, 7.98, 43.57], [-8.86, 0.0, 42.37], [-0.88, 7.09, 41.13], [-1.77, 0.89, 39.94], [-0.88, 7.09, 38.82], [-2.65, 7.99, 37.58], [-8.85, 0.01, 36.45], [-2.6, 7.95, 35.24], [-1.67, 0.9, 34.06], [-0.93, 7.08, 32.55], [-8.86, 4.44, 31.62], [-1.76, 5.32, 44.66], [-4.42, 4.43, 43.57], [-1.77, 5.32, 42.37], [-2.65, 3.55, 41.13], [-3.54, 6.21, 39.94], [-2.65, 3.55, 38.82], [-4.42, 4.44, 37.58], [-1.76, 5.31, 36.42], [-4.42, 4.44, 35.25], [-3.53, 6.21, 33.97], [-2.66, 3.58, 32.93], [-1.92, 0.82, 31.79], [-7.08, 3.55, 44.66], [-0.88, 2.66, 43.57], [-7.09, 3.55, 42.37], [-7.97, 1.77, 41.13], [-8.85, 4.43, 39.94], [-7.97, 1.77, 38.82], [-0.87, 2.67, 37.58], [-7.08, 3.57, 36.42], [-0.82, 2.69, 35.22], [-8.85, 4.44, 33.94], [-7.91, 1.8, 32.53], [-6.92, 8.05, 31.79]], "largest_force_eV_per_A": 0.019}, "notes_on_the_results": {"known_limit": "Against measurements of liquid metals on crystals with a gap, this method's works of separation did worse than predicting no change. They are those of ideal, clean faces, and can be many times the measured ones, above all on diamond, SiC and nitrides. ", "warnings": ["CdZnTe₂'s bare levels, and so the dipole, are those of its partly filled plane, and may be far from a real surface's. So may the line-up, where the crystals hardly bond.", "Alone, the slab of CdZnTe₂ has rearranged, moving an atom of Zn by 1.4 Å. Its bare levels are that slab's, and the work is measured against it."]}, "run_times": ["structure search with the learned potential PET-MAD and D3 (124 atoms): 135 s on 16 vCPUs (AMD EPYC).", "r²SCAN+rVV10 potentials and edges of a bulk crystal in our DFT code (4 atoms): 5 s on 16 vCPUs (AMD EPYC).", "HSE06 band edges of a bulk crystal in our DFT code (4 atoms): 8 s on 16 vCPUs (AMD EPYC).", "r²SCAN+rVV10 relaxation of a slab in our DFT code, 3 runs (60 to 124 atoms): 35 to 329 s each on 16 vCPUs (Intel Xeon).", "r²SCAN+rVV10 single point of a slab in our DFT code, 3 runs (60 to 124 atoms): 48 to 532 s each on 16 vCPUs (Intel Xeon)."]}